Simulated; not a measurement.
{"formula": "LuBiV2O8", "space_group": "I-4m2", "property": "orbital make-up of the electronic states", "method": {"name": "r²SCAN, with Löwdin's projections of the states", "program": "our DFT code", "known_error": "In our tests on 61 crystals, our DFT code and VASP agreed within 0.05 eV on a centre and 1 point on a share nine times in ten, but another choice of orbitals often changes a share by 10 to 60% of itself, and typically moves a centre by 0.1 eV, or by 0.3 for an early metal's d and 0.7 for a metal's p."}, "notes": ["Our DFT code projects the states on free atoms' orbitals, made orthogonal by Löwdin's method, and our own script averages over energy, so counts and shares are approximate.", "A shell's centre is the mean energy of the middle 80% of its filled states, over all its element's atoms, and its marks are the means around their 10% and 90% points. Its count includes its share of the bonds, so a formally empty shell has one too.", "What a shell has below the lowest energy that is counted, as in the 2s bands of N, O and F, is left out, so its count can be short.", "Energies are from the valence-band top, and states are counted down to −12 eV, or −17 for Bi 6s. A shell may have gaps between its marks, so its centre is a mean and needn't be a level. Weight in a distant band can pull a mark far out, and the centre too.", "The shares of the highest filled and the lowest empty state are means over any states that are degenerate with them. Those within 0.3 eV can differ, since a flatter band nearby can outweigh that state.", "The rest of the states lies in shells that aren't named, such as most elements' outer s, or in no orbital, as between the atoms. Most metals' empty p shells aren't projected on, so their neighbours' counts and shares take in part of that weight.", "The d shell of Lu is wide enough to take in part of the neighbours' states, so its weight in the filled states can be too high.", "r²SCAN puts Lu's filled 4f levels too high, so their centre is too shallow.", "These states are calculated without spin–orbit coupling, which would split Bi 6p and Lu 4f."], "structure": {"cell": {"a": 7.163, "c": 6.325}, "sites": [["Lu", "2a", 0, 0, 0], ["Bi", "2c", 0, 0.5, 0.25], ["V", "2b", 0, 0, 0.5], ["V", "2d", 0, 0.5, 0.75], ["O", "8i", 0.1792, 0, 0.6778], ["O", "8i", 0.3118, 0, 0.0824]], "relaxed_in": "r²SCAN", "starting_structure": "a guess, made by putting other elements into another crystal's structure, and relaxing or resizing it with learned potentials"}, "values": {"filled_shells": {"Lu 5d": {"electrons_per_atom": 1.1, "centre_eV": -3.15, "lower_mark_eV": -4.7, "upper_mark_eV": -1.5}, "Lu 4f": {"electrons_per_atom": 14.0, "centre_eV": -2.33, "lower_mark_eV": -2.8, "upper_mark_eV": -1.9}, "Bi 6s": {"electrons_per_atom": 1.8, "centre_eV": -7.34, "lower_mark_eV": -9.3, "upper_mark_eV": -0.4}, "Bi 6p": {"electrons_per_atom": 1.1, "centre_eV": -4.29, "lower_mark_eV": -4.9, "upper_mark_eV": -2.1}, "V 3d": {"electrons_per_atom": 2.9, "centre_eV": -3.54, "lower_mark_eV": -4.7, "upper_mark_eV": -2.0}, "O 2p": {"electrons_per_atom": 4.8, "centre_eV": -2.56, "lower_mark_eV": -4.5, "upper_mark_eV": -1.0}}, "shares_within_0.3_eV_of_the_valence_band_top_percent": {"O 2p": 70, "Bi 6s": 16, "V 3d": 8, "Lu 4f": 1, "the rest": 4}, "shares_within_0.3_eV_of_the_conduction_band_bottom_percent": {"V 3d": 70, "O 2p": 15, "Bi 6p": 8, "Lu 5d": 4, "the rest": 3}, "shares_of_the_highest_filled_state_percent": {"O 2p": 74, "Bi 6s": 16, "V 3d": 7, "the rest": 3}, "shares_of_the_lowest_empty_state_percent": {"V 3d": 70, "Lu 5d": 15, "O 2p": 13, "the rest": 2}}, "ground_state": {"method": "r²SCAN", "program": "our DFT code", "energy_above_hull_meV_per_atom": 12, "magnetic_order": "none"}, "notes_on_the_results": {"notes": ["The remaining notes are on the crystal's structure and ground state.", "Without spin–orbit coupling, a wide gap in r²SCAN of an oxide of Bi is typically within about 10% of the measured edge of absorption."]}, "run_times": {"this_property": ["Our DFT code, r²SCAN single point with density of states (12 atoms, 6×6×6 k-mesh, 12×12×12 k-mesh for the density of states): 34 s on 16 vCPUs (Intel Xeon)."]}}